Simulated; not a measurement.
{"formula": "Ta2Fe6B", "space_group": "I4/mmm", "property": "plasma frequency and Fermi velocity", "method": {"name": "r²SCAN", "program": "Our DFT code and BoltzTraP2 26.3.1", "known_error": "In our tests on 28 metals, its plasma frequencies missed the measured ones by 13% in the median and were mostly too high, most of all in the magnets Fe and FeSn, at 1.7 and 2.6 times the measured."}, "notes": ["BoltzTraP2 interpolated the bands from 250 irreducible k-points. The sums over the Fermi surface are at 300 K, without spin–orbit coupling. The plasma frequency is Drude's, unscreened. All electrons are taken to have one mean free path λ, which isn't calculated. Correlations that make electrons heavier are left out.", "These are the figures of the magnetic order that is given, and can change much with that order.", "The remaining notes are on the crystal's structure and ground state.", "r²SCAN can give a metal moments that are too large, or that the real one lacks, and can choose the wrong order."], "caution": "The crystal's structure or ground state is in some doubt; see the notes after the results.", "structure": {"cell": {"a": 5.202, "c": 7.91}, "sites": [["Ta", "4d", 0, 0.5, 0.25], ["Fe", "4e", 0, 0, 0.2544], ["Fe", "8h", 0.2653, 0.2653, 0], ["B", "2a", 0, 0, 0]], "relaxed_in": "r²SCAN", "starting_structure": "a guess, made by putting other elements into a known structure and scaling its cell"}, "values": {"plasma_frequency_eV": 2.22, "rms_fermi_velocity_1e5_m_per_s": 1.75, "resistivity_times_mean_free_path_1e-16_ohm_m2": 19.5, "lowest_plasma_frequency_eV": 2.14, "highest_plasma_frequency_eV": 2.26, "resistivity_times_mean_free_path_along_best_axis_1e-16_ohm_m2": 19.4, "resistivity_times_mean_free_path_along_worst_axis_1e-16_ohm_m2": 19.6}, "ground_state": {"method": "r²SCAN", "program": "our DFT code", "energy_above_hull_meV_per_atom": 304, "magnetic_order": "antiferromagnetic"}, "repeats": [{"of": "a sum over the Fermi surface", "report": ["Fermi surface at 300 K, on the structure that our DFT code relaxed, by BoltzTraP2 on VASP's bands in r²SCAN without spin–orbit coupling.", "The plasma frequency is 2.23 eV in the ab plane and 2.13 along c, with a root mean square of 2.20. The root-mean-square velocity is 1.73 × 10⁵ m/s. On its own k-mesh and at 300 K, this sum has 0.74 states per eV and atom at the Fermi level.", "With one mean free path for all electrons, the resistivity times that path is 19.8 × 10⁻¹⁶ Ω m² in the ab plane and 19.4 along c, with a harmonic mean of 19.7.", "Each run chooses its own uniform k-mesh, which here has 2,592 points, so part of any difference from another run may be the mesh's."], "run_times": {"this_calculation": ["BoltzTraP2, band interpolation and Boltzmann transport, 3 runs (18 atoms, 24 bands): from 7 s (50 irreducible k-points) to 7 s (250 irreducible k-points) on 4 vCPUs, summing to 21 s."]}}], "notes_on_the_results": {"notes": ["The plasma frequency is 2.26 eV in the ab plane and 2.14 along c, with a root mean square of 2.22. On their own k-mesh, these sums have 0.73 states per eV and atom at the Fermi level.", "The resistivity times λ is 19.6 × 10⁻¹⁶ Ω m² in the ab plane and 19.4 along c, with a harmonic mean of 19.5.", "The remaining notes are on the crystal's structure and ground state.", "The crystal's relaxation began in space group Fm-3m with 9 atoms in the primitive cell, and didn't keep that symmetry.", "A non-collinear magnetic order, of which none was calculated, is likely to be lower."]}, "run_times": {"this_property": ["Our DFT code, r²SCAN single point with band energies, 5 runs (18 atoms, 392 k-points, spin-polarised): from 23 s (bands at 50 k-points) to 89 s (bands at 320 k-points) on 16 vCPUs (AMD EPYC), summing to 3.8 min.", "BoltzTraP2, band interpolation and Boltzmann transport, 3 runs (18 atoms): from 6 s (26 bands, 250 irreducible k-points) to 9 s (24 bands, 50 irreducible k-points) on 4 vCPUs (AMD EPYC), summing to 23 s.", "Together these used 63 vCPU-minutes."]}}